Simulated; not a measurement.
{"reaction": "SiF(CH3)3 + Al(CH3)3 → Si(CH3)4 + Al(CH3)2F", "what": "Exchange of ligands in the gas: F on Si changes places with CH3 on the Al of Al(CH3)3.", "about": "One reaction of two uncharged molecules in the gas. The first is a precursor for atomic layer or chemical vapour deposition, a fragment of one or the product of its earlier exchanges, and the other a co-reactant, etchant, by-product or radical that it may meet. Such reactions run where doses overlap, and are only analogues of those on a surface. The reaction was listed by rule, so the same pair may react faster in another way, and its molecules may never have been made. Each is taken as a monomer, though some, such as BH3 and many of Al's, dimerise. Formulas show which atoms are joined, and no multiple bonds.", "method": {"program": "PySCF 2.15.1, in Gaussian basis sets with density fitting. Elements beyond Kr have scalar-relativistic core potentials, and lighter ones no relativity.", "search": "The learned potential OrbMol-v2 searched each molecule's shapes, conformers and spins. It sought the path from random guesses with the bonds half made, and by drawing the free molecules together, and followed each saddle down on both sides. Isomers of one complex are taken to interconvert freely.", "structures": "The lowest few forms of each molecule and the lowest path's saddles were relaxed in ωB97X-D3(BJ), in def2-TZVP with def2-SVP on C and H. So were that path's intermediates, and the reactants' complex and the deepest one where the potential binds them by over 34 kJ/mol, in one whole spin. That functional also gave the harmonic vibrations (by finite differences), the dipoles, the Mayer bond orders and the Hirshfeld charges, whose free atoms are spherical, spin-restricted Hartree–Fock ones.", "energies": "Single points on those structures in def2-TZVPD, with no counterpoise correction. ωB97M-V is the main method, and each molecule has the spin that is lowest in it. Open shells are unrestricted, and so is a singlet saddle, pair's complex or molecule with a partly filled d shell, where ωB97X-D3(BJ) finds that lower. Those states were tested for stability only in that functional, from which the others start. The d⁰ molecules of Cr, Ru and Os were tested too, unless a doubt says otherwise, but are taken as open shells only where all four functionals prefer that by 8 kJ/mol or more, since exact exchange favours it. Other singlet molecules are restricted and untested. r²SCAN has no exact exchange, and usually puts barriers too low. Spin–orbit coupling is left out, but for the levels of free O, OH and halogen atoms, which are from separate first-order PBE0 runs in our DFT code.", "CCSD(T)": "On restricted Hartree–Fock orbitals with a frozen core, in def2-TZVPP, plus MP2's change on going to def2-QZVPP. It isn't extrapolated to a complete basis. Transition metals' outer s and p shells, and the d shells of Ga to Br and In to I, are correlated in these valence bases with no counterpoise correction, which overbinds their saddles and complexes (by up to 26 kJ/mol, or 39%, in a few tests in MP2).", "thermal_terms": "Ideal gases at 1 bar, of rigid rotors with unscaled harmonic vibrations, each in one conformer. The entropy of modes under about 100 cm⁻¹ is damped by Grimme's formula. All the methods share these terms.", "rates": "Transition-state theory from the free reactants over each saddle, with Eckart's tunnelling. That is in series with their meeting, as hard spheres 5 Å across, and with the products' parting, by detailed balance with such a meeting (or for a single product, with its falling apart at kT/h). They're forward rates, in the limit of high pressure, with any complex in a steady state. An error of 10 kJ/mol changes one eightfold at 300 °C. The shared entropies' error can be tenfold too, and isn't in the spread."}, "known_errors": ["Against measurements on small molecules, ωB97M-V missed three of our five marks. Its reaction enthalpies are off by 7 kJ/mol on average (8%) in 27 cases with no transition metal, which passed, and by 20 (24%) in 14 with one, which missed. Its 16 rates of abstraction are off threefold on average, which passed. Its 12 other rates are off twentyfold, and their changes between like cases by 106%, which missed. The worst are its only two of transition metals: Ti(NMe2)4 with NH3 is ten million times too slow, for no known reason, and Fe(CO)4 with H2, which changes spin, 20,000 times too fast. Its 20 activation energies are off by 7 kJ/mol (42%), which missed. In that order CCSD(T), which lacks that Ti case, is off by 6%, 16%, elevenfold, eightfold and 21%. Four more cases have no calculated rate. Nearly all the rates are of silanes and germanes, and none is of Mo, W, Ru, Rh or Ir, nor of an exchange between centres, a silylation, an addition to an oxo or a transfer of O.", "In 47 random cases with a rate, most of them small, a separate search from other random starts gave one over ten times higher in 1 (2%), by 300,000 times, and over ten times lower in 2.", "DFT refines only the potential's lowest saddle for a stage, unless that fails. "], "molecules": {"SiF(CH3)3": {"spin": "singlet", "reacting_bonds": ["Si–F 1.62 Å, order 1.07"], "charges_e": ["Si +0.45"], "dipole_D": 1.9, "symmetry_number": 3}, "Al(CH3)3": {"spin": "singlet", "reacting_bonds": ["Al–C 1.96 Å, order 1.05"], "dipole_D": 0.01, "symmetry_number": 6}, "Si(CH3)4": {"spin": "singlet", "reacting_bonds": ["Si–C 1.88 Å, order 1.12"], "charges_e": ["Si +0.39"], "dipole_D": 0.0, "symmetry_number": 12}, "Al(CH3)2F": {"spin": "singlet", "reacting_bonds": ["Al–F 1.67 Å, order 1.06"], "charges_e": ["Al +0.65"], "dipole_D": 1.97, "symmetry_number": 2}}, "reaction_enthalpy_at_298_K_kJ_mol": {"ωB97M-V": -43.2, "PW6B95-D3(BJ)": -43.4, "PBE0-D3(BJ)": -45.0, "r²SCAN-D4": -43.3, "CCSD(T)": -46.0, "range": "2.8 kJ/mol, 6% of their mean size", "signs": "agree"}, "of_which_zero_point_kJ_mol": 3.9, "reaction_entropy_at_298_K_J_mol_K": -10.1, "ωB97M-V_reaction_free_energy_at_1_bar_kJ_mol": {"100 °C": -39.7, "200 °C": -39.2, "300 °C": -38.7, "400 °C": -38.3}, "paths": [{"whole_spin": "singlet", "tries": 128, "path": "The lowest found. A lower one may exist.", "stages": [{"saddle_between": "the reactants' complex and the products' complex, by descents on the potential, whose saddle is like this one", "imaginary_mode_cm-1": "251i", "enthalpy_over_the_free_reactants_at_298_K_kJ_mol": {"ωB97M-V": 63.7, "PW6B95-D3(BJ)": 62.2, "PBE0-D3(BJ)": 64.1, "r²SCAN-D4": 60.3, "range": "3.8 kJ/mol, 6% of their mean size", "signs": "agree"}, "of_which_zero_point_kJ_mol": 9.5, "entropy_at_298_K_J_mol_K": -181.0, "parting": ["Si–F 1.87 Å, order 0.52", "Al–C 2.05 Å, order 0.71"], "forming": ["Si–C 2.46 Å, order 0.41", "Al–F 1.80 Å, order 0.57"], "charge_on_the_first_reactants_atoms_e": 0.06, "structure_Å": "C 0.00 0.00 0.00; H 0.96 -0.42 -0.34; H -0.26 -0.49 0.95; H -0.79 -0.25 -0.73; Si 0.09 1.86 0.26; C -1.74 2.28 0.18; H -2.33 1.78 0.96; H -2.09 1.88 -0.79; H -1.97 3.36 0.20; C 0.94 2.85 -1.07; H 1.93 2.44 -1.31; H 0.32 2.84 -1.98; H 1.07 3.90 -0.76; F 1.70 1.51 1.16; Al 1.52 2.30 2.77; C 3.10 3.42 3.04; H 3.04 4.00 3.98; H 4.02 2.82 3.10; H 3.24 4.15 2.23; C -0.10 3.40 2.16; H 0.30 4.00 3.02; H -0.17 4.16 1.37; H -1.11 3.11 2.47; C 0.93 0.96 4.07; H 0.09 0.35 3.69; H 0.59 1.43 5.01; H 1.74 0.26 4.33"}], "lowest_complexes_found": [{"what": "the reactants' complex", "enthalpy_over_the_free_reactants_at_298_K_kJ_mol": {"ωB97M-V": -51.5, "PW6B95-D3(BJ)": -51.5, "PBE0-D3(BJ)": -48.7, "r²SCAN-D4": -51.6, "range": "2.9 kJ/mol, 6% of their mean size", "signs": "agree"}, "entropy_at_298_K_J_mol_K": -155.6, "parting": ["Si–F 1.67 Å, order 0.82", "Al–C 1.97 Å, order 1.02"], "forming": ["Si–C 3.76 Å, order 0.00", "Al–F 2.04 Å, order 0.29"], "charge_on_the_first_reactants_atoms_e": 0.25}]}], "rates": {"°C": [100, 200, 300, 400], "log10_rate_constant_cm3_per_molecule_and_s": {"ωB97M-V": [-24.8, -22.7, -21.3, -20.3], "PW6B95-D3(BJ)": [-24.6, -22.5, -21.2, -20.2], "PBE0-D3(BJ)": [-24.8, -22.7, -21.4, -20.3], "r²SCAN-D4": [-24.3, -22.3, -21.0, -20.1], "range": [0.5, 0.4, 0.4, 0.2]}, "ωB97M-V_log10_chance_per_collision": [-15.3, -13.3, -12.0, -11.0], "ωB97M-V_limited_at_300_°C_by": "a saddle", "ωB97M-V_tunnelling_factor_at_the_highest_saddle": [1.0, 1.0, 1.0, 1.0]}, "run_times": ["search over shapes, conformers and spins, with the learned potential OrbMol-v2, 4 runs (10 to 17 atoms): 19 to 30 s each on 4 vCPUs (AMD EPYC).", "ωB97X-D3(BJ) relaxations and vibrations, and single points in four functionals, in PySCF, 2 runs (14 to 17 atoms): 220 to 282 s each on 8 vCPUs (AMD EPYC, Intel Xeon).", "ωB97X-D3(BJ) relaxations and vibrations, and single points in four functionals, in PySCF, 2 runs (10 to 13 atoms): 127 to 320 s each on 4 vCPUs (AMD EPYC).", "search for a reaction's path, with the learned potential OrbMol-v2, 2 runs (27 atoms): 1,201 to 1,332 s each on 16 vCPUs (AMD EPYC).", "ωB97X-D3(BJ) saddle search and vibrations, and single points in four functionals, in PySCF (27 atoms): 2,075 s on 8 vCPUs (AMD EPYC).", "ωB97X-D3(BJ) relaxation of a complex, its vibrations, and single points in four functionals, in PySCF (27 atoms): 2,976 s on 8 vCPUs (Intel Xeon).", "CCSD(T) in a triple-zeta basis, and MP2 in that and a quadruple-zeta one, in PySCF, 3 runs (10 to 14 atoms): 176 to 721 s each on 8 vCPUs (AMD EPYC).", "CCSD(T) in a triple-zeta basis, and MP2 in that and a quadruple-zeta one, in PySCF (17 atoms): 1,135 s on 16 vCPUs (AMD EPYC)."]}